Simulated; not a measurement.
{"material": "amorphous As₂₂Si₁₉S₅₉", "family": "chalcogenide glasses", "design": {"Ge": 0, "As": 22, "Sb": 0, "Si": 19, "Ga": 0, "chalcogens": {"S": 100}}, "nominal_atomic_percent": {"As": 22, "Si": 19, "S": 59.0}, "method": "One small cell of this glass, which a learned potential quenched from the melt. r²SCAN-D3 in the DFT code relaxed the atoms without spin, in a cell whose volume the potential had set, and HSE06 was run on the result. A gap lies between a cell's highest filled and lowest empty levels at Γ. The gap without tail states leaves about four orbitals per hundred atoms out of each band. The formation energy is from the elements' crystals, with no correction. The quench is many orders of magnitude faster than any real melt's, and the glass has no hydrogen or pores, so a deposited film may be denser or lighter. This composition may crystallise or unmix when it is really melted. In tests r²SCAN-D3 lowered the potential's resting cells by 20 to 75 meV/atom, so the potential's structures are approximate.", "check_against_measurements": "None of these values has been checked against measurements.", "atoms_in_the_cell": {"As": 18, "S": 48, "Si": 15}, "shows_crystalline_order": false, "formation_energy_ev_per_atom": -0.406, "r2scan_gap_ev": 2.237, "r2scan_gap_without_tail_states_ev": 2.736, "hse06_gap_ev": 2.781, "hse06_gap_without_tail_states_ev": 3.353, "relaxation": {"converged": true, "steps": 18, "energy_change_ev": -1.021, "largest_force_left_ev_per_angstrom": 0.05}, "structure_from_the_learned_potential": {"cubic_cell_side_angstrom": 13.493, "positions_angstrom": {"As": [[3.944, 2.825, 2.466], [5.746, 3.612, 0.925], [12.102, 10.824, 8.226], [7.102, 6.8, 5.24], [2.617, 4.753, 1.602], [0.809, 11.986, 2.529], [9.131, 2.714, 11.975], [3.96, 4.735, 12.98], [10.487, 10.062, 12.08], [7.358, 4.199, 10.814], [12.407, 2.369, 10.604], [5.782, 8.358, 3.723], [12.245, 6.241, 2.292], [3.382, 7.459, 9.436], [5.473, 5.184, 4.183], [10.713, 6.936, 4.193], [3.28, 0.748, 1.161], [3.392, 4.777, 7.123]], "S": [[12.808, 9.441, 6.584], [9.027, 7.505, 2.79], [10.06, 13.042, 1.493], [8.646, 2.494, 2.776], [1.816, 8.005, 0.972], [4.442, 2.744, 6.937], [8.122, 1.421, 7.452], [0.36, 11.242, 0.435], [1.206, 0.681, 2.009], [5.851, 13.215, 5.427], [2.421, 11.007, 6.862], [9.176, 0.888, 10.613], [6.489, 5.349, 2.148], [9.015, 9.826, 0.321], [9.875, 13.232, 4.729], [8.985, 10.64, 10.47], [0.375, 10.28, 9.559], [11.869, 2.228, 3.173], [11.934, 8.028, 0.904], [6.236, 12.901, 9.109], [10.722, 4.898, 1.267], [10.077, 4.824, 4.768], [4.043, 6.929, 3.94], [2.0, 7.6, 7.624], [3.412, 10.026, 12.51], [7.137, 7.603, 10.448], [5.968, 7.005, 7.186], [6.01, 2.472, 10.338], [0.74, 3.703, 10.933], [1.364, 3.734, 7.348], [5.153, 9.894, 5.244], [11.013, 10.246, 3.325], [0.691, 3.776, 0.976], [4.766, 6.851, 13.004], [12.809, 1.29, 12.585], [2.882, 11.026, 2.457], [2.225, 0.528, 8.779], [2.903, 1.654, 12.597], [8.029, 4.641, 8.66], [10.605, 7.937, 11.303], [7.611, 10.988, 3.118], [1.861, 0.665, 5.584], [1.82, 7.207, 11.074], [12.737, 12.813, 7.323], [3.804, 5.222, 9.303], [8.099, 11.24, 6.685], [9.267, 7.96, 8.035], [10.867, 3.922, 11.219]], "Si": [[7.404, 1.155, 9.456], [9.599, 11.817, 3.18], [2.493, 1.944, 7.178], [7.596, 6.739, 8.549], [10.139, 1.005, 3.039], [1.111, 9.535, 7.715], [7.086, 13.072, 7.169], [2.972, 7.949, 12.69], [6.731, 11.309, 5.051], [1.368, 12.851, 7.199], [2.117, 10.101, 0.714], [10.362, 3.734, 2.98], [10.252, 8.927, 1.788], [9.007, 8.563, 10.068], [0.993, 2.604, 12.72]]}}, "structure_relaxed_by_dft": {"cubic_cell_side_angstrom": 13.493, "positions_angstrom": {"As": [[3.933, 2.852, 2.159], [5.82, 3.741, 0.794], [11.881, 11.02, 7.712], [7.114, 6.695, 5.255], [2.67, 4.871, 1.421], [0.635, 12.49, 2.301], [9.229, 2.758, 11.718], [4.133, 5.02, 12.917], [10.81, 9.472, 12.078], [7.09, 3.849, 10.711], [12.411, 2.169, 10.25], [5.791, 8.217, 3.716], [12.337, 6.374, 2.454], [3.281, 7.519, 9.597], [5.424, 5.138, 4.209], [10.797, 7.107, 4.31], [3.179, 1.008, 0.69], [3.34, 4.835, 7.163]], "S": [[12.834, 9.39, 6.422], [9.082, 7.63, 2.893], [9.941, 13.191, 1.536], [8.672, 2.674, 2.845], [2.003, 8.332, 1.207], [4.432, 2.834, 7.194], [8.431, 0.856, 7.89], [0.464, 11.48, 0.261], [1.22, 1.123, 1.785], [5.884, 13.032, 5.848], [2.445, 10.944, 7.231], [8.909, 0.522, 11.372], [6.613, 5.271, 2.277], [9.201, 9.822, 0.236], [9.775, 13.348, 4.795], [9.446, 10.098, 10.359], [13.274, 10.505, 9.448], [11.865, 2.262, 3.348], [12.137, 8.218, 1.195], [6.456, 12.245, 9.375], [10.814, 5.053, 1.399], [10.344, 4.995, 4.889], [3.977, 6.894, 4.039], [1.569, 7.61, 8.089], [3.718, 10.331, 12.817], [7.19, 7.314, 10.424], [6.004, 7.135, 7.172], [5.957, 1.961, 10.362], [0.48, 3.816, 10.483], [1.338, 3.716, 6.932], [5.078, 9.863, 5.089], [10.958, 10.455, 3.377], [0.679, 4.274, 0.556], [5.001, 7.125, 13.214], [12.607, 1.64, 12.467], [2.641, 11.463, 2.661], [2.026, 0.652, 8.752], [2.71, 2.01, 12.196], [7.597, 4.314, 8.533], [10.583, 7.286, 11.512], [7.454, 11.241, 3.079], [2.233, 0.53, 5.527], [1.932, 7.481, 11.45], [12.847, 12.865, 6.792], [3.552, 5.266, 9.406], [8.185, 10.874, 6.609], [9.462, 7.285, 8.088], [10.519, 3.464, 10.044]], "Si": [[7.486, 0.581, 9.801], [9.473, 11.963, 3.221], [2.503, 1.951, 7.109], [7.523, 6.445, 8.508], [10.098, 1.121, 3.111], [0.892, 9.61, 7.853], [7.259, 12.633, 7.433], [3.236, 8.245, 12.959], [6.705, 11.216, 5.091], [1.459, 12.852, 7.144], [2.215, 10.425, 0.851], [10.435, 3.844, 3.082], [10.281, 9.052, 1.885], [9.192, 8.003, 10.075], [0.807, 2.946, 12.393]]}}, "run_times": ["a learned potential's quench at 0.5 K/ps in LAMMPS, 4 melts to a run, 4 runs (400 atoms): 4,292 to 5,902 s each on 4 vCPUs (AMD EPYC, Intel Xeon).", "a learned potential's quench of 6 small cells in LAMMPS (80 atoms): 232 s on 4 vCPUs (AMD EPYC).", "r²SCAN-D3 relaxation, 6 runs (80 to 83 atoms): 85 to 315 s each on 16 vCPUs (AMD EPYC, Intel Xeon).", "r²SCAN-D3 single point, 6 runs (80 to 83 atoms): 12 to 29 s each on 16 vCPUs (Intel Xeon).", "HSE06 single point, 6 runs (80 to 83 atoms): 17 to 36 s each on 16 vCPUs (AMD EPYC, Intel Xeon)."]}